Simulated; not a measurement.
{"reaction": "MoOF4 + Si(NH2)4 → MoO(NH2)F3 + SiF(NH2)3", "site": "Si(NH2)4 stands for an amino group. The surface is silicon nitride.", "what": "Exchange. It breaks Mo–F and Si–N, and makes Mo–N and Si–F.", "about": "In area-selective deposition, unwanted growth often starts at a few sites or flaws of the surface that should stay bare. This is one first reaction at such a site, of a precursor, a fragment of one, an inhibitor, a co-reactant or a by-product. The second reactant is a small molecule that stands for one site of a surface, and its other groups only cap the bonds that would go on into the solid. It's free in the gas, so it lacks the solid's stiffness, crowding and neighbouring sites, and a cap that bends round and binds can set a value or a trend. Each molecule is taken as a monomer, though some dimerise, as many of Al's do. The entropies and rates are those of two free molecules, so they don't give a chance of sticking to a surface. The reaction was listed by rule, so the same pair may react faster in another way, and its molecules may never have been made. A complex may be held by a cap, and needn't be the lowest. Formulas show which atoms were joined at the start, and no multiple bonds.", "method": {"program": "PySCF 2.15.1, in Gaussian basis sets with density fitting. Elements beyond Kr have scalar-relativistic core potentials, and lighter ones no relativity.", "search": "The learned potential OrbMol-v2 searched each molecule's shapes, conformers and spins. It sought the path from random guesses with the bonds half made, and by drawing the free molecules together, and followed each saddle down on both sides. Isomers of one complex are taken to interconvert freely.", "structures": "The lowest few forms of each molecule and the lowest path's saddles were relaxed in ωB97X-D3(BJ), in def2-TZVP with def2-SVP on C and H. So were that path's intermediates, and the reactants' complex and the deepest one where the potential binds them by over 34 kJ/mol, in one whole spin. That functional also gave the harmonic vibrations (by finite differences), the dipoles, the Mayer bond orders and the Hirshfeld charges, whose free atoms are spherical, spin-restricted Hartree–Fock ones.", "energies": "Single points on those structures in def2-TZVPD, with no counterpoise correction. ωB97M-V is the main method, and each molecule has the spin that is lowest in it. Open shells are unrestricted, and so is a singlet saddle, pair's complex or molecule with a partly filled d shell, where ωB97X-D3(BJ) finds that lower. Those states were tested for stability only in that functional, from which the others start. The d⁰ molecules of Cr, Ru and Os were tested too, unless a doubt says otherwise, but are taken as open shells only where all four functionals prefer that by 8 kJ/mol or more, since exact exchange favours it. Other singlet molecules are restricted and untested. r²SCAN has no exact exchange, and usually puts barriers too low. Spin–orbit coupling is left out, but for the levels of free O, OH and halogen atoms, which are from separate first-order PBE0 runs in our DFT code.", "CCSD(T)": "On restricted Hartree–Fock orbitals with a frozen core, in def2-TZVPP, plus MP2's change on going to def2-QZVPP. It isn't extrapolated to a complete basis. Transition metals' outer s and p shells, and the d shells of Ga to Br and In to I, are correlated in these valence bases with no counterpoise correction, which overbinds their saddles and complexes (by up to 26 kJ/mol, or 39%, in a few tests in MP2).", "thermal_terms": "Ideal gases at 1 bar, of rigid rotors with unscaled harmonic vibrations, each in one conformer. The entropy of modes under about 100 cm⁻¹ is damped by Grimme's formula. All the methods share these terms.", "rates": "Transition-state theory from the free reactants over each saddle, with Eckart's tunnelling. That is in series with their meeting, as hard spheres 5 Å across, and with the products' parting, by detailed balance with such a meeting (or for a single product, with its falling apart at kT/h). They're forward rates, in the limit of high pressure, with any complex in a steady state. An error of 10 kJ/mol changes one eightfold at 300 °C. The shared entropies' error can be tenfold too, and isn't in the spread."}, "known_errors": ["Against measurements on small molecules, ωB97M-V missed three of our five marks. Its reaction enthalpies are off by 7 kJ/mol on average (8%) in 27 cases with no transition metal, which passed, and by 20 (24%) in 14 with one, which missed. Its 16 rates of abstraction are off threefold on average, which passed. Its 12 other rates are off twentyfold, and their changes between like cases by 106%, which missed. The worst are its only two of transition metals: Ti(NMe2)4 with NH3 is ten million times too slow, for no known reason, and Fe(CO)4 with H2, which changes spin, 20,000 times too fast. Its 20 activation energies are off by 7 kJ/mol (42%), which missed. In that order CCSD(T), which lacks that Ti case, is off by 6%, 16%, elevenfold, eightfold and 21%. Four more cases have no calculated rate. Nearly all the rates are of silanes and germanes, and none is of Mo, W, Ru, Rh or Ir, nor of an exchange between centres, a silylation, an addition to an oxo or a transfer of O.", "In 47 random cases with a rate, most of them small, a separate search from other random starts gave one over ten times higher in 1 (2%), by 300,000 times, and over ten times lower in 2.", "DFT refines only the potential's lowest saddle for a stage, unless that fails. ", "No site's model was checked against a measurement on a surface. So a small difference between two sites may be chance."], "molecules": {"MoOF4": {"spin": "singlet", "reacting_bonds": ["Mo–F 1.84 Å, order 0.90"], "charges_e": ["Mo +1.13"], "dipole_D": 0.24, "symmetry_number": 4}, "Si(NH2)4": {"spin": "singlet", "reacting_bonds": ["Si–N 1.72 Å, order 1.18"], "charges_e": ["Si +0.46"], "dipole_D": 0.01, "symmetry_number": 4}, "MoO(NH2)F3": {"spin": "singlet", "reacting_bonds": ["Mo–N 1.90 Å, order 1.27"], "charges_e": ["Mo +1.06"], "dipole_D": 4.47, "symmetry_number": 1}, "SiF(NH2)3": {"spin": "singlet", "reacting_bonds": ["Si–F 1.61 Å, order 1.09"], "charges_e": ["Si +0.50"], "dipole_D": 2.21, "symmetry_number": 1}}, "reaction_enthalpy_at_298_K_kJ_mol": {"ωB97M-V": -43.0, "PW6B95-D3(BJ)": -50.1, "PBE0-D3(BJ)": -45.2, "r²SCAN-D4": -40.2, "CCSD(T)": -52.4, "range": "12.2 kJ/mol, 26% of their mean size", "signs": "agree"}, "of_which_zero_point_kJ_mol": -3.8, "reaction_entropy_at_298_K_J_mol_K": 37.6, "ωB97M-V_reaction_free_energy_at_1_bar_kJ_mol": {"100 °C": -56.7, "200 °C": -60.0, "300 °C": -63.3, "400 °C": -66.5}, "paths": [{"whole_spin": "singlet", "tries": 224, "path": "The lowest found. A lower one may exist.", "stages": [{"saddle_between": "the reactants' complex and the products' complex, by descents on the potential, whose saddle is like this one", "imaginary_mode_cm-1": "191i", "enthalpy_over_the_free_reactants_at_298_K_kJ_mol": {"ωB97M-V": -12.0, "PW6B95-D3(BJ)": -12.9, "PBE0-D3(BJ)": -5.2, "r²SCAN-D4": -6.4, "range": "7.7 kJ/mol, 84% of their mean size", "signs": "agree"}, "of_which_zero_point_kJ_mol": 5.5, "entropy_at_298_K_J_mol_K": -170.1, "parting": ["Mo–F 2.30 Å, order 0.25", "Si–N 2.36 Å, order 0.31"], "forming": ["Mo–N 2.01 Å, order 0.90", "Si–F 1.72 Å, order 0.74"], "charge_on_the_first_reactants_atoms_e": -0.08, "structure_Å": "Mo 0.00 0.00 0.00; F -0.21 2.19 0.66; F -1.77 0.36 -0.40; F 0.61 0.84 -1.53; F -0.35 -0.28 1.79; O 0.24 -1.56 -0.45; N 1.83 3.53 -0.06; H 1.25 3.62 -0.88; H 2.56 4.22 -0.02; Si 1.20 2.87 1.38; N 0.20 3.67 2.52; H 0.58 4.29 3.22; H -0.79 3.78 2.38; N 1.75 0.67 0.74; H 2.11 0.17 1.55; H 2.48 0.86 0.07; N 2.59 2.74 2.40; H 2.48 2.65 3.39; H 3.46 2.35 2.07"}], "lowest_complexes_found": [{"what": "the products' complex", "enthalpy_over_the_free_reactants_at_298_K_kJ_mol": {"ωB97M-V": -137.8, "PW6B95-D3(BJ)": -141.8, "PBE0-D3(BJ)": -137.1, "r²SCAN-D4": -132.7, "range": "9.1 kJ/mol, 7% of their mean size", "signs": "agree"}, "entropy_at_298_K_J_mol_K": -158.1, "parting": ["Mo–F 4.06 Å, order 0.00", "Si–N 3.48 Å, order 0.00"], "forming": ["Mo–N 1.91 Å, order 1.30", "Si–F 1.62 Å, order 1.04"], "other_bonds_between_the_two": ["Mo–N 2.48 Å, order 0.37"], "charge_on_the_first_reactants_atoms_e": -0.32}, {"what": "the reactants' complex", "enthalpy_over_the_free_reactants_at_298_K_kJ_mol": {"ωB97M-V": -99.0, "PW6B95-D3(BJ)": -98.0, "PBE0-D3(BJ)": -95.7, "r²SCAN-D4": -97.2, "range": "3.3 kJ/mol, 3% of their mean size", "signs": "agree"}, "entropy_at_298_K_J_mol_K": -153.2, "parting": ["Mo–F 1.86 Å, order 0.86", "Si–N 1.79 Å, order 0.93"], "forming": ["Mo–N 2.40 Å, order 0.42", "Si–F 3.10 Å, order 0.02"], "charge_on_the_first_reactants_atoms_e": -0.15}]}], "rates": {"°C": [100, 200, 300, 400], "log10_rate_constant_cm3_per_molecule_and_s": {"ωB97M-V": [-13.7, -13.9, -14.1, -14.1], "PW6B95-D3(BJ)": [-13.6, -13.8, -14.0, -14.1], "PBE0-D3(BJ)": [-14.7, -14.7, -14.7, -14.7], "r²SCAN-D4": [-14.5, -14.6, -14.6, -14.6], "range": [1.1, 0.9, 0.7, 0.6]}, "ωB97M-V_log10_chance_per_collision": [-4.2, -4.4, -4.6, -4.7], "ωB97M-V_limited_at_300_°C_by": "a saddle", "ωB97M-V_tunnelling_factor_at_the_highest_saddle": [1.0, 1.0, 1.0, 1.0]}, "doubts": ["Some of these results are doubtful; see the notes after them."], "notes_on_the_results": {"doubts": ["Its highest saddle lies below the free reactants in electronic energy, where transition-state theory overstates the rate. No barrier was sought on the way into the complex before it."]}, "run_times": ["search over shapes, conformers and spins, with the learned potential OrbMol-v2, 4 runs (6 to 13 atoms): 22 to 51 s each on 4 vCPUs (AMD EPYC).", "ωB97X-D3(BJ) relaxations and vibrations, and single points in four functionals, in PySCF, 4 runs (6 to 13 atoms): 175 to 719 s each on 8 vCPUs (AMD EPYC, Intel Xeon).", "search for a reaction's path, with the learned potential OrbMol-v2, 2 runs (19 atoms): 785 to 1,035 s each on 16 vCPUs (AMD EPYC).", "ωB97X-D3(BJ) saddle search and vibrations, and single points in four functionals, in PySCF (19 atoms): 1,922 s on 16 vCPUs (AMD EPYC).", "ωB97X-D3(BJ) relaxation of a complex, its vibrations, and single points in four functionals, in PySCF, 2 runs (19 atoms): 2,411 to 2,789 s each on 16 vCPUs (AMD EPYC).", "CCSD(T) in a triple-zeta basis, and MP2 in that and a quadruple-zeta one, in PySCF, 4 runs (6 to 13 atoms): 344 to 820 s each on 8 vCPUs (AMD EPYC, Intel Xeon)."]}